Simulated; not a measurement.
{"subject": "Diffusion of Rh's own atoms along the coincidence interface of Rh(111) with Si-terminated 3C-SiC(111)", "series": ["Solutes and the host's own atoms diffusing along the coincidence interface of Rh(111) with Si-terminated 3C-SiC(111), in which the moving element changes", "Diffusion of the host's own atoms along interfaces of Rh (fcc), in which the liner or cap changes"], "method": "Plane-wave PAW r²SCAN, at a cutoff of 450 eV, with no spin–orbit coupling, zero-point energy, tunnelling or entropy. The periodic cell has 156 sites and one defect, 9.3 Å from its images. Its size is fixed, as are the atoms at its second interface, 15.2 Å away through the Rh and 10.2 Å on the other side. The perfect crystal's cell has 108 sites, and meshes that are about as dense. A learned potential proposed the defect's forms and the hops between them, some of several atoms at once, from 4.5 Å into the Rh, where heights are negative, to 1.0 Å beyond the interface. An optimiser of ours then relaxed on r²SCAN's forces the forms that might be lowest, and the forms and saddles of the lowest routes, aiming at 0.03 eV/Å, on 6 k-points and with a Gaussian smearing of 0.25 eV. Those runs had no spin. Each relaxed hop was traced from end to end, in steps that move no atom by more than about 1 Å, so a short one may have no points but its ends and its top. No frequencies were calculated. Each energy is a single point on 33 k-points, with a search for lower electronic states, extrapolated from a smearing of 0.15 eV. There the program solves a few k-points and interpolates to the rest, and the search's trials take a coarser mesh. The other methods are such single points on r²SCAN's deciding structures, on 33 k-points, scaled to their own volume of Rh: PBEsol (390 eV, lengths × 0.9943) and RPBE (390 eV, lengths × 1.0142). Lengths, charges and moments are r²SCAN's. A route is a chain of hops that carries the defect on without end, at least partly along the named direction, and its migration barrier is its highest point over that defect's lowest form. An activation energy adds the cost of forming that defect, with the host's atoms taken from or given to the perfect crystal.", "known_errors": "In random cases without a gap, a second search, twice as hard and on another potential, changed the easiest direction's value by 0.03 eV on average (2% of the mean value), and by over 0.1 eV in 4 of 32, and the other direction's by 0.02 eV on average (1% of the mean value), and by over 0.1 eV in 3 of 32. In tests, mostly of metals' grain boundaries, a new search in a cell of about twice the area changed the easiest direction's value by 0.15 eV on average (8% of the mean value), and by over 0.1 eV in 7 of 12, and the other direction's by 0.13 eV on average (6% of the mean value), and by over 0.1 eV in 3 of 11. One ordered boundary or interface at 0 K isn't a real one, which is more disordered and has many routes.", "lab_check": "This sort missed its lab check, of activation energies along wires' interfaces. Differences between liners or caps were off by 0.39 eV, or 128% of their measured size. Real liners and caps are often amorphous, and ours are crystals.", "clean_interface": {"method": "r²SCAN", "surface_cells_of_wire_and_partner": [4, 3], "angle_between_their_shortest_lattice_vectors_deg": 30.0, "wire_strain_percent": 0, "partner_principal_strains_percent": [0.7, 0.7], "wire_thickness_A": 15.2, "partner_thickness_A": 10.2, "wire_atoms_in_a_full_layer": 12, "wire_atoms_added_at_the_interface": 0, "wires_outer_layers": [{"atoms": 12, "spacing_from_the_partners_first_layer_A": 2.18}], "pairs_across_the_interface": {"Rh-C": {"shortest_A": 2.6, "within_2.62_A": {"pairs_per_nm2": 4.0, "mean_A": 2.6}}, "Rh-Si": {"shortest_A": 2.37, "within_3.04_A": {"pairs_per_nm2": 24.0, "mean_A": 2.56}}}, "work_of_separation_J_m2": 4.39, "work_of_parting_one_layer_within_the_wire_J_m2": 3.78, "found_by": "learned potentials' searches over translations and the number of the wire's atoms, with the lowest forms relaxed in r²SCAN. The orientation and termination were chosen, and the interface was kept sharp."}, "doubts": ["Some of these results are doubtful; see the notes after them."], "in_the_perfect_crystal": [{"defect": "the Rh vacancy", "searched": {"PET-MAD": {"starts": 5, "forms": 1, "paths": 1}, "r²SCAN": {"forms": 1, "paths": 1}}, "forms": [{"form": "A", "emptiest_Rh_site_before_it_was_emptied": {"neighbours_A": {"Rh": [2.69, 2.69, 2.69, 2.69, 2.69, 2.69, 2.69, 2.69, 2.69, 2.69, 2.69, 2.69]}, "next_atom_beyond_those_A": 3.8, "Voronoi_volume_A3": 13.7}, "nearest_atom_to_that_site_now_A": 2.64, "over_the_lowest_form_eV": {"r²SCAN": 0.0}}], "formation_energy_eV": {"r²SCAN": 1.81, "PBEsol": 2.05, "RPBE": 1.7}, "main_hops": [{"hop": 1, "between_forms": ["A", "A"], "atoms_that_move_A": [["Rh", 2.6]], "Rh_at_the_top": {"neighbours_A": {"Rh": [2.46, 2.46, 2.46, 2.46, 2.9, 2.9, 2.9, 2.9]}, "next_atom_beyond_those_A": 3.53, "Voronoi_volume_A3": 17.2, "Bader_charge_e": 0.08}, "top_over_its_two_ends_eV": {"r²SCAN": [1.89, 1.89]}, "top_over_the_lowest_form_eV": {"r²SCAN": 1.89}}], "lowest_route_in_any_direction": {"hops_in_a_repeat": 1, "repeat_A": 2.69, "highest_hop": 1, "migration_barrier_eV": {"r²SCAN": 1.89, "PBEsol": 2.03, "RPBE": 1.74}}}, {"defect": "the Rh interstitial", "searched": {"PET-MAD": {"starts": 40, "forms": 3, "paths": 820}, "r²SCAN": {"forms": 3, "paths": 1, "further_tops_looked_at": 4}}, "forms": [{"form": "A", "Rh_atom_farthest_off_a_site": {"neighbours_A": {"Rh": [2.32, 2.32, 2.32, 2.32, 2.32, 2.32]}, "next_atom_beyond_those_A": 3.26, "Voronoi_volume_A3": 12.1, "from_the_nearest_Rh_site_A": 1.9, "Bader_charge_e": -0.0}, "host_atoms_well_off_their_sites": 1, "over_the_lowest_form_eV": {"r²SCAN": 0.0}}, {"form": "B", "Rh_atom_farthest_off_a_site": {"neighbours_A": {"Rh": [2.17, 2.36, 2.36, 2.37, 2.37, 2.73, 2.86, 2.87, 2.88, 2.88]}, "next_atom_beyond_those_A": 3.76, "Voronoi_volume_A3": 12.3, "from_the_nearest_Rh_site_A": 1.09, "Bader_charge_e": -0.01}, "host_atoms_well_off_their_sites": 2, "over_the_lowest_form_eV": {"r²SCAN": 0.24}}], "formation_energy_eV": {"r²SCAN": 6.5, "PBEsol": 7.09, "RPBE": 6.0}, "main_hops": [{"hop": 1, "between_forms": ["B", "A"], "atoms_that_move_A": [["Rh", 0.82]], "Rh_at_the_top": {"neighbours_A": {"Rh": [2.18, 2.33, 2.34, 2.34, 2.35, 2.58]}, "next_atom_beyond_those_A": 2.95, "Voronoi_volume_A3": 12.1, "Bader_charge_e": -0.0}, "top_over_its_two_ends_eV": {"r²SCAN": [0.02, 0.26]}, "top_over_the_lowest_form_eV": {"r²SCAN": 0.26}}], "lowest_route_in_any_direction": {"hops_in_a_repeat": 2, "repeat_A": 3.8, "highest_hop": 1, "migration_barrier_eV": {"r²SCAN": 0.26, "PBEsol": 0.18, "RPBE": 0.2}}}], "at_the_interface": [{"defect": "the Rh vacancy", "searched": {"PET-MAD": {"starts": 20, "forms": 4, "paths": 12}, "r²SCAN": {"forms": 4, "paths": 3, "further_tops_looked_at": 5}}, "forms": [{"form": "A", "emptiest_Rh_site_before_it_was_emptied": {"height_A": -0.96, "neighbours_A": {"C": [2.6], "Rh": [2.67, 2.67, 2.67, 2.71, 2.71, 2.71, 2.79, 2.79, 2.79], "Si": [2.76, 2.76, 2.76]}, "next_atom_beyond_those_A": 3.9, "Voronoi_volume_A3": 14.1}, "nearest_atom_to_that_site_now_A": 2.61, "over_the_lowest_form_eV": {"r²SCAN": 0.0}}, {"form": "B", "emptiest_Rh_site_before_it_was_emptied": {"height_A": -3.29, "neighbours_A": {"Rh": [2.65, 2.66, 2.66, 2.68, 2.68, 2.69, 2.69, 2.69, 2.7, 2.71, 2.71, 2.79]}, "next_atom_beyond_those_A": 3.77, "Voronoi_volume_A3": 13.8}, "nearest_atom_to_that_site_now_A": 2.55, "over_the_lowest_form_eV": {"r²SCAN": 0.13}}, {"form": "C", "emptiest_Rh_site_before_it_was_emptied": {"height_A": -1.13, "neighbours_A": {"Si": [2.37], "Rh": [2.65, 2.67, 2.68, 2.68, 2.68, 2.69, 2.69, 2.69, 2.71]}, "next_atom_beyond_those_A": 3.26, "Voronoi_volume_A3": 14.1}, "nearest_atom_to_that_site_now_A": 2.39, "over_the_lowest_form_eV": {"r²SCAN": 0.2}}], "main_hops": [{"hop": 1, "between_forms": ["B", "B"], "atoms_that_move_A": [["Rh", 2.56]], "Rh_at_the_top": {"height_A": -2.93, "neighbours_A": {"Rh": [2.42, 2.5, 2.51, 2.64, 2.69, 2.69]}, "next_atom_beyond_those_A": 3.15, "Voronoi_volume_A3": 17.3, "Bader_charge_e": 0.06}, "top_over_its_two_ends_eV": {"r²SCAN": [1.09, 1.09]}, "top_over_the_lowest_form_eV": {"r²SCAN": 1.22}}, {"hop": 2, "between_forms": ["C", "C"], "atoms_that_move_A": [["Rh", 2.71]], "Rh_at_the_top": {"height_A": -0.74, "neighbours_A": {"Si": [2.26, 2.72, 2.91], "Rh": [2.46, 2.53, 2.61], "C": [2.48]}, "next_atom_beyond_those_A": 3.04, "Voronoi_volume_A3": 16.6, "Bader_charge_e": -0.39}, "top_over_its_two_ends_eV": {"r²SCAN": [1.17, 1.17]}, "top_over_the_lowest_form_eV": {"r²SCAN": 1.38}}, {"hop": 3, "between_forms": ["C", "B"], "atoms_that_move_A": [["Rh", 2.44]], "Rh_at_the_top": {"height_A": -2.15, "neighbours_A": {"Rh": [2.45, 2.46, 2.53, 2.53, 2.75, 2.77]}, "next_atom_beyond_those_A": 3.07, "Voronoi_volume_A3": 17.3, "Bader_charge_e": 0.01}, "top_over_its_two_ends_eV": {"r²SCAN": [1.43, 1.5]}, "top_over_the_lowest_form_eV": {"r²SCAN": 1.63}}], "lowest_route_along_[-101]": {"hops_in_a_repeat": 4, "repeat_A": {"[-101]": 2.69, "[1-21]": 4.65}, "highest_hop": 3, "migration_barrier_eV": {"r²SCAN": 1.63, "PBEsol": 1.67, "RPBE": 1.51}}, "lowest_route_along_[1-21]": {"hops_in_a_repeat": 4, "repeat_A": {"[-101]": 2.69, "[1-21]": 4.65}, "highest_hop": 3, "migration_barrier_eV": {"r²SCAN": 1.63, "PBEsol": 1.67, "RPBE": 1.51}}}, {"defect": "the Rh interstitial", "searched": {"PET-MAD": {"starts": 92, "forms": 23, "paths": 1666}, "r²SCAN": {"forms": 12, "paths": 8, "further_tops_looked_at": 76}}, "forms": [{"form": "A", "Rh_atom_farthest_off_a_site": {"height_A": 0.66, "neighbours_A": {"C": [2.19, 2.2, 2.2], "Si": [2.22, 2.24, 2.24], "Rh": [2.42, 2.55]}, "next_atom_beyond_those_A": 2.86, "Voronoi_volume_A3": 10.6, "from_the_nearest_Rh_site_A": 2.09, "Bader_charge_e": -0.55}, "host_atoms_well_off_their_sites": 1, "over_the_lowest_form_eV": {"r²SCAN": 0.0}}, {"form": "B", "Rh_atom_farthest_off_a_site": {"height_A": 0.68, "neighbours_A": {"C": [2.13, 2.2, 2.24], "Si": [2.23, 2.24, 2.25], "Rh": [2.42, 2.61, 2.77]}, "next_atom_beyond_those_A": 3.08, "Voronoi_volume_A3": 10.6, "from_the_nearest_Rh_site_A": 2.04, "Bader_charge_e": -0.51}, "host_atoms_well_off_their_sites": 1, "over_the_lowest_form_eV": {"r²SCAN": 0.25}}, {"form": "C", "Rh_atom_farthest_off_a_site": {"height_A": 0.69, "neighbours_A": {"C": [2.13, 2.19, 2.24], "Si": [2.23, 2.24, 2.25], "Rh": [2.41, 2.61]}, "next_atom_beyond_those_A": 2.8, "Voronoi_volume_A3": 10.6, "from_the_nearest_Rh_site_A": 2.05, "Bader_charge_e": -0.5}, "host_atoms_well_off_their_sites": 1, "over_the_lowest_form_eV": {"r²SCAN": 0.25}}, {"form": "D", "Rh_atom_farthest_off_a_site": {"height_A": 0.86, "neighbours_A": {"C": [1.9, 2.21, 2.31], "Si": [2.22, 2.29, 2.4], "Rh": [2.48]}, "next_atom_beyond_those_A": 2.74, "Voronoi_volume_A3": 10.7, "from_the_nearest_Rh_site_A": 2.2, "Bader_charge_e": -0.31, "moment_muB": 0.03}, "host_atoms_well_off_their_sites": 2, "over_the_lowest_form_eV": {"r²SCAN": 0.37}}, {"form": "E", "Rh_atom_farthest_off_a_site": {"height_A": 0.63, "neighbours_A": {"C": [2.13, 2.2, 2.26], "Si": [2.2, 2.21, 2.22], "Rh": [2.38]}, "next_atom_beyond_those_A": 2.63, "Voronoi_volume_A3": 10.5, "from_the_nearest_Rh_site_A": 1.95, "Bader_charge_e": -0.55}, "host_atoms_well_off_their_sites": 2, "over_the_lowest_form_eV": {"r²SCAN": 0.39}}, {"form": "F", "Rh_atom_farthest_off_a_site": {"height_A": 0.84, "neighbours_A": {"C": [1.9, 2.22, 2.3], "Si": [2.22, 2.28, 2.39], "Rh": [2.48]}, "next_atom_beyond_those_A": 2.73, "Voronoi_volume_A3": 10.7, "from_the_nearest_Rh_site_A": 2.18, "Bader_charge_e": -0.32, "moment_muB": 0.05}, "host_atoms_well_off_their_sites": 2, "over_the_lowest_form_eV": {"r²SCAN": 0.41}}, {"form": "G", "Rh_atom_farthest_off_a_site": {"height_A": 0.62, "neighbours_A": {"C": [1.8]}, "next_atom_beyond_those_A": 2.23, "Voronoi_volume_A3": 11.9, "from_the_nearest_Rh_site_A": 2.1, "Bader_charge_e": -0.5}, "host_atoms_well_off_their_sites": 2, "over_the_lowest_form_eV": {"r²SCAN": 0.92}}, {"form": "H", "Rh_atom_farthest_off_a_site": {"height_A": 0.56, "neighbours_A": {"C": [1.79]}, "next_atom_beyond_those_A": 2.27, "Voronoi_volume_A3": 11.9, "from_the_nearest_Rh_site_A": 2.09, "Bader_charge_e": -0.55}, "host_atoms_well_off_their_sites": 1, "over_the_lowest_form_eV": {"r²SCAN": 0.92}}, {"form": "I", "Rh_atom_farthest_off_a_site": {"height_A": -0.04, "neighbours_A": {"C": [2.01], "Si": [2.29, 2.29, 2.29], "Rh": [2.38, 2.38, 2.38]}, "next_atom_beyond_those_A": 3.22, "Voronoi_volume_A3": 11.9, "from_the_nearest_Rh_site_A": 1.89, "Bader_charge_e": -0.9}, "host_atoms_well_off_their_sites": 1, "over_the_lowest_form_eV": {"r²SCAN": 1.17}}], "formation_energy_eV": {"r²SCAN": 3.53, "PBEsol": 3.6, "RPBE": 3.07}, "main_hops": [{"hop": 1, "between_forms": ["G", "F"], "atoms_that_move_A": [["Rh", 0.88]], "Rh_at_the_top": {"height_A": 0.69, "neighbours_A": {"C": [1.82]}, "next_atom_beyond_those_A": 2.23, "Voronoi_volume_A3": 11.6, "Bader_charge_e": -0.35}, "top_over_its_two_ends_eV": {"r²SCAN": [0.07, 0.57]}, "top_over_the_lowest_form_eV": {"r²SCAN": 0.98}}, {"hop": 2, "between_forms": ["A", "H"], "atoms_that_move_A": [["Rh", 1.5]], "Rh_at_the_top": {"height_A": 0.71, "neighbours_A": {"C": [1.81]}, "next_atom_beyond_those_A": 2.23, "Voronoi_volume_A3": 11.7, "Bader_charge_e": -0.36}, "top_over_its_two_ends_eV": {"r²SCAN": [1.02, 0.1]}, "top_over_the_lowest_form_eV": {"r²SCAN": 1.02}}, {"hop": 3, "between_forms": ["H", "A"], "atoms_that_move_A": [["Rh", 2.12], ["Si", 0.82]], "Rh_at_the_top": {"height_A": 0.46, "neighbours_A": {"C": [1.71]}, "next_atom_beyond_those_A": 2.3, "Voronoi_volume_A3": 11.5, "Bader_charge_e": -0.69}, "top_over_its_two_ends_eV": {"r²SCAN": [0.14, 1.06]}, "top_over_the_lowest_form_eV": {"r²SCAN": 1.06}}, {"hop": 4, "between_forms": ["E", "G"], "atoms_that_move_A": [["Rh", 2.13], ["Si", 0.89]], "Rh_at_the_top": {"height_A": 0.53, "neighbours_A": {"C": [1.7]}, "next_atom_beyond_those_A": 2.28, "Voronoi_volume_A3": 11.5, "Bader_charge_e": -0.72}, "top_over_its_two_ends_eV": {"r²SCAN": [0.83, 0.3]}, "top_over_the_lowest_form_eV": {"r²SCAN": 1.22}}], "lowest_route_along_[-101]": {"hops_in_a_repeat": 6, "repeat_A": {"[-101]": 2.69, "[1-21]": 4.66}, "highest_hop": 4, "migration_barrier_eV": {"r²SCAN": 1.22, "PBEsol": 1.24, "RPBE": 0.98}}, "lowest_route_along_[1-21]": {"hops_in_a_repeat": 6, "repeat_A": {"[-101]": 2.69, "[1-21]": 4.66}, "highest_hop": 4, "migration_barrier_eV": {"r²SCAN": 1.22, "PBEsol": 1.24, "RPBE": 0.98}}}], "result": {"in the perfect crystal": {"carried_in_r²SCAN_by": "the Rh vacancy", "activation_energy_eV": {"r²SCAN": 3.7, "PBEsol": 4.07, "RPBE": 3.44}}, "along [-101]": {"carried_in_r²SCAN_by": "the Rh vacancy", "activation_energy_eV": {"r²SCAN": 3.06, "PBEsol": 3.35, "RPBE": 2.85}}, "along [1-21]": {"carried_in_r²SCAN_by": "the Rh vacancy", "activation_energy_eV": {"r²SCAN": 3.06, "PBEsol": 3.35, "RPBE": 2.85}}, "easiest_direction_less_the_perfect_crystal_eV": {"r²SCAN": -0.64, "PBEsol": -0.72, "RPBE": -0.59}, "agreement": "The methods agree on the sign. In r²SCAN, PBEsol and RPBE the activation energy is lower along the interface. They span 0.13 eV, or 18% of the largest.", "log10_rates": {"about": "The common logarithm of (kT/h) exp(−E/kT), per second, with that activation energy as E. The prefactor is assumed, and entropies and correlation are left out, so it may be off by a few powers of ten.", "at_100_C": {"easiest direction": {"r²SCAN": -28.4, "PBEsol": -32.4, "RPBE": -25.6, "spread": 6.8}, "perfect crystal": {"r²SCAN": -37.1, "PBEsol": -42.1, "RPBE": -33.6, "spread": 8.5}}, "at_400_C": {"easiest direction": {"r²SCAN": -9.8, "PBEsol": -11.9, "RPBE": -8.2, "spread": 3.7}, "perfect crystal": {"r²SCAN": -14.6, "PBEsol": -17.3, "RPBE": -12.6, "spread": 4.7}}}}, "structures": {"of": "the Rh vacancy, at the interface, relaxed in r²SCAN", "cell_A": [[8.0618, 4.6545, 0.0], [-8.0618, 4.6545, 0.0], [0.0, 0.0, 25.4217]], "interface_at_z_A": 12.71, "symbols": "Si Si Si C C C Si Si Si C C C Si Si Si C C C Rh Rh Rh Rh Rh Rh Rh Rh Rh Rh Rh Rh Si Si Si C C C Si Si Si C C C Si Si Si C C C Si Si Si C C C Si Si Si C C C Si Si Si C C C Si Si Si C C C Si Si Si C C C Si Si Si C C C Rh Rh Rh Rh Rh Rh Rh Rh Rh Rh Rh Rh Rh Rh Rh Rh Rh Rh Rh Rh Rh Rh Rh Rh Rh Rh Rh Rh Rh Rh Rh Rh Rh Rh Rh Rh Rh Rh Rh Rh Rh Rh Rh Rh Rh Rh Rh Rh Rh Rh Rh Rh Rh Rh Rh Rh Rh Rh Rh Rh Rh Rh Rh Rh Rh Rh Rh Rh Rh Rh Rh", "lowest_form_A": [[2.69, 1.55, 21.38], [2.68, 4.65, 21.38], [-0.0, 3.11, 21.38], [3.58, 3.1, 22.02], [0.89, 1.55, 22.0], [0.89, 4.65, 21.87], [-0.0, 6.2, 21.38], [-0.01, 9.3, 21.38], [-2.69, 7.76, 21.38], [0.89, 7.76, 22.02], [-1.8, 6.2, 22.0], [-1.8, 9.31, 21.87], [5.37, 6.2, 21.38], [5.37, 9.3, 21.38], [2.68, 7.76, 21.38], [6.27, 7.76, 22.02], [3.58, 6.2, 22.0], [3.58, 9.31, 21.87], [0.89, 4.65, 23.93], [2.23, 2.31, 23.86], [-0.44, 2.33, 23.86], [0.88, 0.01, 23.86], [-1.8, 9.31, 23.93], [-0.46, 6.97, 23.86], [-3.12, 6.98, 23.86], [-1.8, 4.66, 23.86], [3.58, 9.31, 23.93], [4.92, 6.97, 23.86], [2.25, 6.98, 23.86], [3.57, 4.66, 23.86], [2.65, 1.6, 13.8], [-2.63, 4.66, 13.8], [-0.02, 3.07, 13.79], [3.58, 3.11, 14.5], [0.89, 1.55, 14.5], [0.89, 4.65, 14.36], [0.89, 4.65, 16.3], [3.58, 3.1, 16.36], [0.89, 1.55, 16.36], [4.47, 1.54, 16.96], [-0.89, 4.65, 16.97], [1.78, 3.11, 16.97], [1.78, 3.11, 18.86], [4.47, 1.54, 18.86], [-0.89, 4.65, 18.86], [-2.68, 4.65, 19.48], [-0.01, 3.09, 19.48], [2.68, 1.56, 19.48], [-0.02, 6.23, 13.79], [-5.35, 9.31, 13.79], [-2.72, 7.71, 13.81], [0.89, 7.75, 14.5], [-1.79, 6.21, 14.5], [-1.8, 9.31, 14.34], [-1.8, 9.31, 16.32], [0.89, 7.75, 16.36], [-1.79, 6.2, 16.36], [1.78, 6.19, 16.97], [-3.58, 9.31, 16.96], [-0.9, 7.77, 16.96], [-0.9, 7.76, 18.86], [1.78, 6.2, 18.86], [-3.58, 9.31, 18.86], [-5.36, 9.31, 19.48], [-2.7, 7.74, 19.47], [-0.01, 6.22, 19.48], [5.34, 6.26, 13.81], [0.05, 9.31, 13.81], [2.66, 7.7, 13.8], [6.27, 7.76, 14.5], [3.58, 6.2, 14.5], [3.58, 9.31, 14.34], [3.58, 9.31, 16.31], [6.27, 7.76, 16.36], [3.58, 6.2, 16.36], [7.16, 6.2, 16.96], [1.8, 9.31, 16.96], [4.47, 7.77, 16.96], [4.47, 7.76, 18.86], [7.16, 6.2, 18.86], [1.8, 9.31, 18.86], [0.01, 9.31, 19.47], [2.68, 7.74, 19.48], [5.36, 6.22, 19.47], [2.25, 3.88, 0.66], [3.57, 1.56, 0.66], [0.89, 1.55, 0.6], [-0.46, 3.87, 0.66], [3.58, 3.1, 2.86], [4.92, 0.78, 2.83], [2.23, 0.78, 2.83], [0.89, 3.1, 2.83], [-0.45, 2.33, 5.03], [-1.8, 4.66, 5.03], [0.89, 4.66, 5.04], [2.24, 2.33, 5.03], [0.89, 1.55, 7.24], [-0.46, 3.89, 7.22], [2.23, 3.88, 7.22], [3.58, 1.55, 7.23], [2.25, 0.78, 9.44], [0.88, 3.14, 9.42], [3.57, 3.12, 9.4], [4.91, 0.76, 9.44], [2.23, 2.35, 11.58], [-0.42, 2.4, 11.57], [-1.78, 4.66, 11.58], [-0.44, 8.53, 0.66], [0.89, 6.22, 0.66], [-1.8, 6.21, 0.6], [-3.15, 8.52, 0.66], [0.89, 7.76, 2.86], [2.24, 5.43, 2.83], [-0.45, 5.43, 2.83], [-1.8, 7.76, 2.83], [-3.14, 6.98, 5.04], [-4.48, 9.31, 5.03], [-1.8, 9.31, 5.03], [-0.46, 6.99, 5.03], [-1.8, 6.21, 7.24], [-3.14, 8.55, 7.23], [-0.46, 8.53, 7.23], [0.9, 6.21, 7.22], [-0.42, 5.43, 9.42], [-1.81, 7.77, 9.43], [0.89, 7.75, 9.4], [2.21, 5.41, 9.42], [-1.8, 9.31, 11.77], [-0.41, 6.92, 11.57], [-3.13, 7.01, 11.59], [-4.56, 9.31, 11.57], [4.94, 8.53, 0.66], [6.26, 6.22, 0.66], [3.58, 6.21, 0.6], [2.23, 8.52, 0.66], [6.27, 7.76, 2.86], [7.61, 5.43, 2.83], [4.92, 5.43, 2.83], [3.58, 7.76, 2.83], [2.23, 6.98, 5.03], [0.89, 9.32, 5.04], [3.58, 9.31, 5.04], [4.92, 6.98, 5.04], [3.58, 6.21, 7.24], [2.23, 8.54, 7.23], [4.92, 8.53, 7.23], [6.28, 6.21, 7.23], [4.94, 5.44, 9.43], [3.57, 7.77, 9.44], [6.28, 7.77, 9.4], [7.6, 5.42, 9.43], [3.58, 9.31, 11.79], [4.94, 6.97, 11.59], [2.22, 6.98, 11.58], [0.87, 9.31, 11.59]], "top_of_the_easiest_route_A": [[2.69, 1.55, 21.38], [2.68, 4.65, 21.38], [-0.0, 3.11, 21.38], [3.58, 3.1, 22.02], [0.89, 1.55, 22.0], [0.89, 4.65, 21.87], [0.0, 6.2, 21.38], [-0.01, 9.3, 21.38], [-2.69, 7.76, 21.38], [0.89, 7.76, 22.02], [-1.8, 6.2, 22.0], [-1.8, 9.31, 21.87], [5.37, 6.2, 21.38], [5.37, 9.3, 21.38], [2.68, 7.76, 21.38], [6.27, 7.76, 22.02], [3.58, 6.2, 22.0], [3.58, 9.31, 21.87], [0.89, 4.65, 23.93], [2.23, 2.31, 23.86], [-0.44, 2.33, 23.86], [0.88, 0.01, 23.86], [-1.8, 9.31, 23.93], [-0.46, 6.97, 23.86], [-3.12, 6.98, 23.86], [-1.8, 4.66, 23.86], [3.58, 9.31, 23.93], [4.92, 6.97, 23.86], [2.25, 6.98, 23.86], [3.57, 4.66, 23.86], [2.72, 1.49, 13.83], [-2.59, 4.6, 13.84], [-0.01, 3.02, 13.77], [3.58, 3.05, 14.44], [0.93, 1.51, 14.44], [0.9, 4.62, 14.34], [0.9, 4.63, 16.3], [3.59, 3.06, 16.34], [0.92, 1.52, 16.34], [4.48, 1.51, 16.96], [-0.88, 4.63, 16.96], [1.8, 3.08, 16.95], [1.79, 3.09, 18.85], [4.48, 1.53, 18.86], [-0.88, 4.64, 18.86], [-2.67, 4.64, 19.47], [-0.0, 3.07, 19.47], [2.68, 1.55, 19.47], [-0.02, 6.22, 13.79], [-5.32, 9.28, 13.78], [-2.69, 7.67, 13.76], [0.9, 7.71, 14.52], [-1.78, 6.17, 14.5], [-1.78, 9.27, 14.35], [-1.78, 9.28, 16.31], [0.9, 7.72, 16.37], [-1.78, 6.18, 16.36], [1.79, 6.16, 16.97], [-3.56, 9.27, 16.95], [-0.9, 7.74, 16.97], [-0.9, 7.75, 18.86], [1.79, 6.18, 18.86], [-3.57, 9.28, 18.86], [-5.36, 9.29, 19.47], [-2.69, 7.73, 19.48], [-0.0, 6.2, 19.47], [5.36, 6.22, 13.8], [0.06, 9.26, 13.81], [2.66, 7.64, 13.84], [6.3, 7.7, 14.5], [3.6, 6.15, 14.51], [3.62, 9.22, 14.43], [3.6, 9.26, 16.34], [6.29, 7.72, 16.37], [3.59, 6.17, 16.37], [7.18, 6.16, 16.95], [1.81, 9.28, 16.96], [4.49, 7.73, 16.97], [4.48, 7.74, 18.86], [7.17, 6.18, 18.86], [1.8, 9.29, 18.86], [0.02, 9.29, 19.47], [2.68, 7.73, 19.47], [5.37, 6.2, 19.47], [2.24, 3.9, 0.66], [3.57, 1.58, 0.66], [0.89, 1.57, 0.6], [-0.47, 3.89, 0.66], [3.56, 3.14, 2.86], [4.91, 0.81, 2.83], [2.22, 0.81, 2.83], [0.88, 3.14, 2.82], [-0.47, 2.37, 5.04], [-1.82, 4.7, 5.04], [0.87, 4.7, 5.03], [2.21, 2.37, 5.03], [0.89, 1.6, 7.25], [-0.49, 3.95, 7.23], [2.2, 3.94, 7.2], [3.53, 1.6, 7.24], [2.37, 1.56, 10.56], [0.85, 3.2, 9.39], [3.58, 3.28, 9.31], [4.79, 0.84, 9.44], [0.86, 4.69, 11.74], [-0.43, 2.37, 11.55], [-1.84, 4.67, 11.58], [-0.45, 8.55, 0.66], [0.88, 6.24, 0.66], [-1.8, 6.22, 0.6], [-3.16, 8.54, 0.66], [0.88, 7.79, 2.86], [2.22, 5.47, 2.84], [-0.47, 5.46, 2.83], [-1.81, 7.78, 2.84], [-3.16, 7.02, 5.04], [-4.5, 9.36, 5.04], [-1.81, 9.36, 5.03], [-0.48, 7.03, 5.04], [-1.84, 6.27, 7.26], [-3.14, 8.61, 7.2], [-0.47, 8.6, 7.23], [0.87, 6.27, 7.23], [-0.48, 5.5, 9.43], [-1.83, 7.86, 9.43], [0.86, 7.82, 9.38], [2.19, 5.5, 9.43], [-1.85, 9.3, 11.76], [-0.51, 6.98, 11.6], [-3.27, 7.03, 11.55], [-4.54, 9.37, 11.55], [4.93, 8.55, 0.66], [6.26, 6.24, 0.66], [3.57, 6.22, 0.6], [2.22, 8.54, 0.66], [6.26, 7.79, 2.87], [7.6, 5.46, 2.82], [4.91, 5.46, 2.83], [3.57, 7.79, 2.83], [2.22, 7.03, 5.04], [0.88, 9.36, 5.03], [3.56, 9.35, 5.04], [4.9, 7.03, 5.04], [3.55, 6.28, 7.25], [2.2, 8.62, 7.25], [4.87, 8.6, 7.25], [6.26, 6.28, 7.23], [4.94, 5.53, 9.43], [3.5, 7.9, 9.47], [6.23, 7.85, 9.38], [7.64, 5.49, 9.43], [3.56, 9.31, 12.15], [4.92, 7.0, 11.6], [2.2, 7.03, 11.58], [0.82, 9.27, 11.62]]}, "notes_on_the_results": {"doubts": ["For the Rh interstitial, at the interface: in this narrow cell its displaced atoms can form a row that closes on its own image, which is no lone defect. Such forms were set aside, with the hops whose proposed paths pass them, though one such form lies 0.39 eV lower in r²SCAN, at the relaxations' settings. "]}, "run_times": ["search for forms and paths on the learned potential PET-MAD, 3 runs (155 to 157 atoms): 760 to 10,229 s each on 16 vCPUs (AMD EPYC).", "r²SCAN relaxations of forms, paths and saddles in the DFT code, 101 runs (107 to 157 atoms): 132 to 24,743 s each on 8 vCPUs (AMD EPYC, AMD EPYC 9755, Intel Xeon, Intel Xeon 6975P-C, Intel Xeon Platinum 8259CL, Intel Xeon Platinum 8488C).", "search for forms and paths on the learned potential PET-MAD, 33 runs (107 to 157 atoms): 3 to 4,512 s each on 8 vCPUs (AMD EPYC, Intel Xeon).", "r²SCAN single point, with a search for lower electronic states, in the DFT code, 11 runs (107 to 156 atoms): 33 to 55 s each on one H200.", "PBEsol stresses of the perfect crystal, for its lattice, in the DFT code (1 atoms): 6 s on 16 vCPUs (AMD EPYC).", "PBEsol single point, with a search for lower electronic states, in the DFT code, 6 runs (108 to 156 atoms): 23 to 31 s each on one H200.", "RPBE stresses of the perfect crystal, for its lattice, in the DFT code (1 atoms): 5 s on 16 vCPUs (AMD EPYC).", "RPBE single point, with a search for lower electronic states, in the DFT code, 6 runs (108 to 156 atoms): 21 to 37 s each on one H200.", "r²SCAN single point, with a search for lower electronic states, in the DFT code, 15 runs (109 to 157 atoms): 35 to 80 s each on one H100.", "PBEsol single point, with a search for lower electronic states, in the DFT code, 2 runs (157 atoms): 31 to 37 s each on one H100.", "RPBE single point, with a search for lower electronic states, in the DFT code, 2 runs (157 atoms): 26 to 27 s each on one H100.", "PBEsol single point, with a search for lower electronic states, in the DFT code, 2 runs (107 atoms): 347 to 448 s each on 8 vCPUs (AMD EPYC).", "RPBE single point, with a search for lower electronic states, in the DFT code, 2 runs (107 atoms): 355 to 481 s each on 8 vCPUs (AMD EPYC)."]}